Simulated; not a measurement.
{"material": "P6₃/mmc AgCoO₂(10-10) on F-43m AlAs(110)", "family": "junctions of semiconductors and insulators", "design": {"substrate": "AlAs", "film": "AgCoO2", "fit": 1}, "method": "One abrupt interface between two stoichiometric slabs in vacuum, at 0 K, with the film strained to the substrate. Indices are on the axes of each space group's standard setting. Each crystal was relaxed beforehand in r²SCAN+rVV10 in VASP. The learned potential PET-MAD ranked its faces and endings, and with D3 chose the arrangement, and but for magnetic metals and some other magnets set the film's thinning and inner displacements and each slab's far face, which DFT holds as they are. r²SCAN+rVV10 in our DFT code (PAW, 480 eV, dipole correction) relaxed up to 6 Å on each side of the interface, and the same atoms of each slab alone, for up to three pairs of endings. The values are those of the pair with the highest work of separation less the cost of its two cuts, which is the potential's less what the bare slabs gain in DFT. Band edges are those of the unstrained bulk crystals in HSE06, plus any spin–orbit shift from r²SCAN in VASP, lined up by the atoms' potentials in each slab's middle, and followed to the interface along any field there.", "check_against_measurements": {"summary": "The valence offsets were compared with published measurements on 103 pairs, whatever face was measured, and the conduction offsets on 40, many of them derived from measured gaps. They were 0.91 and 0.93 eV off (root mean square). Half of the valence offsets were within 0.38 eV, but 19 missed by over 1 eV, and the worst by 3.9 eV. Sorted afterwards, those with a face that is said to be made neutral by a partly filled plane, or with a warning of a field, did no better than predicting no change, and those with a gap of over 6 eV were about 1.2 eV off. The work and the dipole are unchecked. About a fifth of the library was added after this comparison: most of its magnets, ordered alloys and semimetals, every crystal of over 24 atoms, and those with Pr, Nd or a noble gas.", "properties": {"valence offset": {"bar": "missed, with a mean error in a change of 0.92 eV, against a bar of 0.35 and 1.76 for predicting no change", "least_change_taken_as_resolved": "0.95 eV"}, "conduction offset": {"bar": "missed, with a mean error in a change of 0.70 eV, against a bar of 0.35 and 1.42 for predicting no change", "least_change_taken_as_resolved": "0.95 eV"}}}, "known_limit": "Our DFT code often warns that a k-mesh, which is shifted off Γ, lacks the crystal's symmetry. For 107 bulk crystals with that warning, the HSE06 gaps were within 0.1 eV of VASP's. Its effect on the slabs is untested.", "warnings": ["Nothing tests how far the two crystals would react in time, or whether this interface could be grown. Other faces, endings or oxygen contents can give very different values."], "substrate": {"formula": "AlAs", "space_group": "F-43m", "lattice_lengths_A": [5.667, 5.667, 5.667], "face": "(110)", "cells_in_the_ending": 1, "outer_planes_before_relaxing": "AlAs, AlAs at 2.0 Å", "on_the_relaxed_bare_face": "each element's outermost atom lies at a depth of 0.0 Å for As and 0.7 Å for Al", "hse06_gap_eV": 1.98, "r2scan_rvv10_gap_without_spin_orbit_coupling_eV": 1.76, "spin_orbit_coupling_included": true, "bare_ionisation_energy_eV": 5.74, "bare_electron_affinity_eV": 3.76}, "film": {"formula": "AgCoO2", "space_group": "P6_3/mmc", "lattice_lengths_A": [2.853, 2.853, 12.242], "face": "(10-10)", "cells_in_the_ending": 1, "outer_planes_before_relaxing": "AgO₂, Co₂ at 0.8 Å, AgO₂ at 1.6 Å, AgO₂ at 2.5 Å", "on_the_relaxed_bare_face": "each element's outermost atom lies at a depth of 0.0 Å for Ag, 0.1 Å for O and 1.0 Å for Co", "note": "The lattice lengths are the unstrained crystal's, and the bare levels the strained film's.", "hse06_gap_eV": 2.8, "r2scan_rvv10_gap_without_spin_orbit_coupling_eV": 1.12, "spin_orbit_coupling_included": true, "bare_ionisation_energy_eV": 6.68, "bare_electron_affinity_eV": 3.88}, "fit": "2 cells of AgCoO₂(10-10) on 3 of AlAs(110), with [1-210] along [001], in 68.1 Å² and 198 atoms; the film is strained by −0.7% and −1.8% in the plane and +1.0% along its normal", "values": {"valence_offset_eV": -1.02, "conduction_offset_eV": -0.2, "work_of_separation_J_per_m2": 1.22, "shortest_distance_across_A": 1.8, "interface_dipole_eV": -0.08, "alignment": "staggered (type II), with the lower conduction edge in AgCoO₂ and the higher valence edge in AlAs"}, "standard_errors": {}, "definitions": {"valence_offset_eV": "The film's valence edge less the substrate's.", "conduction_offset_eV": "The film's conduction edge less the substrate's.", "work_of_separation_J_per_m2": "The energy to part the interface into two relaxed slabs, with the film still strained.", "shortest_distance_across_A": "The shortest distance between an atom of the substrate and one of the film.", "interface_dipole_eV": "How far joining raises the film's levels against the substrate's, from where a common vacuum level puts them."}, "search": ["the learned potential PET-MAD, with D3's dispersion, relaxed 32 placings, and has a work of separation of 1.16 J/m² for this one", "AlAs ends, before relaxing and in one cell of its face, in AlAs, AlAs at 2.0 Å", "AgCoO₂ ends, before relaxing and in one cell of its face, in AgO₂, Co₂ at 0.8 Å, AgO₂ at 1.6 Å, AgO₂ at 2.5 Å"], "other_endings": [], "bonding": "shortest distance across 1.80 Å (O–Al, the film's atom first); contacts within 1.17 times their covalent radii and 0.7 Å of both atoms' shortest: O–Al 2.9 per nm² at 1.80 Å, Co–As 2.9 per nm² at 2.52 Å, Ag–As 2.9 per nm² at 2.59–2.75 Å", "structure": {"cell_A": [[0.0, 5.667, 0.0], [-12.022, 0.0, 0.0], [0.0, 0.0, 53.76]], "symbols": "Al As Al As Al As Al As Al As Al As Al As Al As Al As Al As Al As Al As Al As Al As Al As Al As Al As Al As Al As Al As Al As Al As Al As Al As Al As Al As Al As Ag O O Co Co Ag O O Ag O O Co Co Ag O O Ag O O Co Co Ag O O Ag O O Co Co Ag O O Ag O O Co Co Ag O O Ag O O Co Co Ag O O Ag O O Co Co Ag O O Ag O O Co Co Ag O O Ag O O Co Co Ag O O Ag O O Co Co Ag O O Ag O O Co Co Ag O O Ag O O Co Co Ag O O Ag O O Co Co Ag O O Ag O O Co Co Ag O O Ag O O Co Co Ag O O Ag O O Co Co Ag O O Ag O O Co Co Ag O O Ag O O Co Co Ag O O", "substrate_atoms": 54, "positions_from_the_learned_potential_A": [[-8.02, 5.24, 7.79], [-6.01, 4.08, 7.11], [-6.01, 2.85, 9.23], [-8.02, 1.43, 9.34], [-8.01, 5.65, 11.35], [-6.01, 4.22, 11.31], [-6.01, 2.83, 13.33], [-8.01, 1.42, 13.33], [-8.01, 0.0, 15.33], [-6.01, 4.25, 15.33], [-6.01, 2.83, 17.34], [-8.01, 1.42, 17.34], [-8.01, 5.67, 19.31], [-6.02, 4.25, 19.37], [-5.99, 2.86, 21.41], [-8.02, 1.49, 21.27], [-8.01, 5.42, 22.89], [-6.11, 4.16, 23.49], [-4.01, 5.24, 7.79], [-2.01, 4.08, 7.11], [-2.0, 2.85, 9.23], [-4.01, 1.43, 9.34], [-4.01, 5.65, 11.35], [-2.0, 4.22, 11.31], [-2.0, 2.83, 13.33], [-4.01, 1.42, 13.33], [-4.01, 0.0, 15.33], [-2.0, 4.25, 15.33], [-2.0, 2.83, 17.34], [-4.01, 1.42, 17.34], [-4.03, 5.66, 19.33], [-2.0, 4.26, 19.3], [-2.0, 2.72, 21.2], [-4.05, 1.41, 21.35], [-4.11, 5.5, 23.21], [-2.0, 4.32, 22.93], [-0.0, 5.24, 7.79], [-10.02, 4.08, 7.11], [-10.02, 2.85, 9.23], [-0.0, 1.43, 9.34], [-12.02, 5.65, 11.35], [-10.02, 4.22, 11.31], [-10.02, 2.83, 13.33], [0.0, 1.42, 13.33], [0.0, 0.0, 15.33], [-10.02, 4.25, 15.33], [-10.02, 2.83, 17.34], [-12.02, 1.42, 17.34], [-12.0, 5.66, 19.33], [-10.01, 4.25, 19.37], [-10.04, 2.86, 21.41], [-11.98, 1.41, 21.35], [-11.91, 5.5, 23.21], [-9.92, 4.16, 23.49], [-8.0, 0.13, 46.65], [-10.07, 0.13, 46.55], [-5.94, 0.13, 46.56], [-10.91, 4.38, 45.73], [-5.11, 4.38, 45.73], [-2.0, 0.12, 45.01], [-11.95, 0.13, 44.96], [-4.06, 0.13, 44.96], [-8.01, 4.37, 44.15], [-10.1, 4.38, 44.08], [-5.92, 4.38, 44.08], [-11.04, 0.13, 43.27], [-4.98, 0.13, 43.27], [-2.0, 4.37, 42.48], [-11.96, 4.38, 42.44], [-4.05, 4.38, 42.44], [-8.01, 0.12, 41.65], [-10.08, 0.13, 41.63], [-5.94, 0.13, 41.63], [-11.01, 4.38, 40.79], [-5.0, 4.38, 40.8], [-2.0, 0.11, 39.96], [-11.96, 0.12, 39.96], [-4.06, 0.14, 39.96], [-8.01, 4.37, 39.13], [-10.07, 4.38, 39.14], [-5.94, 4.37, 39.14], [-11.01, 0.13, 38.3], [-5.0, 0.13, 38.3], [-2.0, 1.53, 37.46], [-11.96, 1.54, 37.46], [-4.06, 1.55, 37.46], [-8.01, 0.12, 36.64], [-10.07, 0.13, 36.64], [-5.94, 0.12, 36.64], [-11.01, 4.38, 35.8], [-5.0, 4.38, 35.81], [-2.0, 0.11, 34.97], [-11.96, 0.12, 34.97], [-4.06, 0.14, 34.97], [-8.01, 4.37, 34.14], [-10.07, 4.38, 34.15], [-5.94, 4.37, 34.15], [-11.01, 0.13, 33.31], [-5.0, 0.13, 33.31], [-2.0, 1.53, 32.47], [-11.96, 1.54, 32.47], [-4.06, 1.55, 32.47], [-8.01, 0.12, 31.65], [-10.07, 0.13, 31.65], [-5.94, 0.12, 31.65], [-11.01, 4.38, 30.81], [-5.0, 4.38, 30.82], [-2.0, 0.12, 30.0], [-11.95, 0.13, 29.97], [-4.06, 0.13, 29.98], [-8.01, 4.37, 29.13], [-10.07, 4.37, 29.16], [-5.95, 4.38, 29.17], [-10.99, 0.12, 28.33], [-5.03, 0.12, 28.33], [-2.0, 1.56, 27.57], [-11.93, 1.53, 27.53], [-4.09, 1.54, 27.53], [-8.01, 0.12, 26.58], [-10.04, 0.11, 26.64], [-5.98, 0.11, 26.65], [-10.99, 4.34, 25.8], [-5.02, 4.34, 25.8], [-2.0, 0.15, 25.23], [-11.9, 0.18, 24.97], [-4.12, 0.19, 24.97], [-8.0, 2.96, 46.65], [-10.07, 2.96, 46.55], [-5.94, 2.96, 46.56], [-10.91, 1.54, 45.73], [-5.11, 1.54, 45.73], [-2.0, 2.96, 45.01], [-11.95, 2.96, 44.96], [-4.06, 2.96, 44.96], [-8.01, 1.54, 44.15], [-10.1, 1.54, 44.08], [-5.92, 1.55, 44.08], [-11.04, 2.96, 43.27], [-4.98, 2.96, 43.27], [-2.0, 1.54, 42.48], [-11.96, 1.54, 42.44], [-4.05, 1.55, 42.44], [-8.01, 2.96, 41.65], [-10.08, 2.96, 41.63], [-5.94, 2.96, 41.63], [-11.01, 1.55, 40.79], [-5.0, 1.55, 40.8], [-2.0, 2.95, 39.96], [-11.96, 2.96, 39.96], [-4.06, 2.97, 39.96], [-8.01, 1.53, 39.13], [-10.07, 1.55, 39.14], [-5.94, 1.54, 39.14], [-11.01, 2.96, 38.3], [-5.0, 2.96, 38.3], [-2.0, 4.36, 37.46], [-11.96, 4.37, 37.46], [-4.06, 4.39, 37.46], [-8.01, 2.95, 36.64], [-10.07, 2.97, 36.64], [-5.94, 2.96, 36.64], [-11.01, 1.55, 35.8], [-5.0, 1.55, 35.81], [-2.0, 2.95, 34.97], [-11.96, 2.96, 34.97], [-4.06, 2.97, 34.97], [-8.01, 1.53, 34.14], [-10.07, 1.55, 34.15], [-5.94, 1.54, 34.15], [-11.01, 2.96, 33.31], [-5.0, 2.96, 33.31], [-2.0, 4.36, 32.47], [-11.96, 4.37, 32.47], [-4.06, 4.39, 32.47], [-8.01, 2.95, 31.65], [-10.07, 2.97, 31.65], [-5.94, 2.96, 31.65], [-11.01, 1.55, 30.81], [-5.0, 1.55, 30.82], [-2.0, 2.96, 30.02], [-11.95, 2.96, 29.98], [-4.06, 2.96, 29.98], [-8.01, 1.54, 29.13], [-10.06, 1.55, 29.17], [-5.95, 1.55, 29.17], [-11.0, 2.97, 28.34], [-5.01, 2.97, 28.34], [-2.0, 4.37, 27.57], [-11.94, 4.39, 27.49], [-4.08, 4.39, 27.49], [-8.01, 2.95, 26.59], [-10.06, 2.96, 26.68], [-5.96, 2.97, 26.69], [-11.04, 1.56, 25.9], [-4.99, 1.57, 25.9], [-2.0, 2.92, 25.11], [-11.94, 2.89, 25.08], [-4.08, 2.9, 25.08]], "relaxed_positions_A": [[-8.02, 5.24, 7.79], [-6.01, 4.08, 7.11], [-6.01, 2.85, 9.23], [-8.02, 1.43, 9.34], [-8.01, 5.65, 11.35], [-6.01, 4.22, 11.31], [-6.01, 2.83, 13.33], [-8.01, 1.42, 13.33], [-8.01, 0.0, 15.33], [-6.01, 4.25, 15.33], [-6.01, 2.83, 17.34], [-8.01, 1.42, 17.34], [-8.01, 5.67, 19.32], [-6.02, 4.25, 19.37], [-6.0, 2.87, 21.41], [-8.01, 1.49, 21.29], [-8.01, 5.48, 22.99], [-6.12, 4.16, 23.53], [-4.01, 5.24, 7.79], [-2.01, 4.08, 7.11], [-2.0, 2.85, 9.23], [-4.01, 1.43, 9.34], [-4.01, 5.65, 11.35], [-2.0, 4.22, 11.31], [-2.0, 2.83, 13.33], [-4.01, 1.42, 13.33], [-4.01, 0.0, 15.33], [-2.0, 4.25, 15.33], [-2.0, 2.83, 17.34], [-4.01, 1.42, 17.34], [-4.02, 5.67, 19.35], [-2.0, 4.26, 19.28], [-2.0, 2.75, 21.21], [-4.05, 1.43, 21.37], [-4.12, 5.51, 23.22], [-2.0, 4.37, 22.91], [-0.0, 5.24, 7.79], [-10.02, 4.08, 7.11], [-10.02, 2.85, 9.23], [-0.0, 1.43, 9.34], [-12.02, 5.65, 11.35], [-10.02, 4.22, 11.31], [-10.02, 2.83, 13.33], [0.0, 1.42, 13.33], [0.0, 0.0, 15.33], [-10.02, 4.25, 15.33], [-10.02, 2.83, 17.34], [-12.02, 1.42, 17.34], [-12.0, 5.67, 19.35], [-10.01, 4.25, 19.37], [-10.03, 2.87, 21.41], [-11.97, 1.43, 21.37], [-11.91, 5.51, 23.22], [-9.9, 4.16, 23.53], [-8.01, 0.11, 46.65], [-10.07, 0.11, 46.55], [-5.94, 0.11, 46.56], [-10.91, 4.36, 45.73], [-5.11, 4.36, 45.74], [-2.0, 0.1, 45.01], [-11.96, 0.11, 44.96], [-4.06, 0.11, 44.96], [-8.01, 4.36, 44.15], [-10.1, 4.36, 44.08], [-5.92, 4.36, 44.08], [-11.04, 0.11, 43.27], [-4.98, 0.11, 43.28], [-2.0, 4.35, 42.48], [-11.96, 4.36, 42.44], [-4.06, 4.36, 42.44], [-8.01, 0.1, 41.65], [-10.08, 0.11, 41.63], [-5.94, 0.11, 41.63], [-11.02, 4.36, 40.8], [-5.0, 4.36, 40.8], [-2.0, 0.1, 39.96], [-11.96, 0.1, 39.96], [-4.06, 0.12, 39.96], [-8.01, 4.35, 39.14], [-10.08, 4.37, 39.14], [-5.95, 4.35, 39.14], [-11.02, 0.11, 38.3], [-5.0, 0.11, 38.3], [-2.0, 1.51, 37.47], [-11.96, 1.52, 37.46], [-4.06, 1.54, 37.47], [-8.01, 0.1, 36.64], [-10.08, 0.12, 36.64], [-5.95, 0.1, 36.65], [-11.02, 4.36, 35.81], [-5.0, 4.36, 35.81], [-2.0, 0.1, 34.97], [-11.96, 0.1, 34.97], [-4.06, 0.12, 34.97], [-8.01, 4.35, 34.15], [-10.08, 4.37, 34.15], [-5.95, 4.35, 34.15], [-11.02, 0.11, 33.31], [-5.0, 0.11, 33.31], [-2.0, 1.51, 32.48], [-11.96, 1.52, 32.47], [-4.06, 1.54, 32.48], [-8.01, 0.1, 31.65], [-10.08, 0.12, 31.65], [-5.95, 0.1, 31.66], [-11.02, 4.36, 30.82], [-5.0, 4.36, 30.82], [-2.0, 0.11, 29.99], [-11.95, 0.11, 29.97], [-4.07, 0.11, 29.98], [-8.01, 4.36, 29.13], [-10.07, 4.36, 29.17], [-5.95, 4.35, 29.17], [-10.99, 0.1, 28.32], [-5.03, 0.1, 28.32], [-2.0, 1.56, 27.56], [-11.91, 1.51, 27.51], [-4.11, 1.51, 27.52], [-8.01, 0.1, 26.58], [-10.04, 0.09, 26.65], [-5.98, 0.09, 26.65], [-10.98, 4.32, 25.8], [-5.04, 4.32, 25.8], [-2.0, 0.17, 25.24], [-11.9, 0.18, 24.99], [-4.12, 0.18, 24.99], [-8.01, 2.94, 46.65], [-10.07, 2.94, 46.55], [-5.94, 2.94, 46.56], [-10.91, 1.53, 45.73], [-5.11, 1.52, 45.74], [-2.0, 2.94, 45.01], [-11.96, 2.94, 44.96], [-4.06, 2.94, 44.96], [-8.01, 1.52, 44.15], [-10.1, 1.53, 44.08], [-5.92, 1.53, 44.08], [-11.04, 2.94, 43.27], [-4.98, 2.94, 43.28], [-2.0, 1.52, 42.48], [-11.96, 1.53, 42.44], [-4.06, 1.53, 42.44], [-8.01, 2.94, 41.65], [-10.08, 2.94, 41.63], [-5.94, 2.94, 41.63], [-11.02, 1.53, 40.8], [-5.0, 1.53, 40.8], [-2.0, 2.93, 39.96], [-11.96, 2.94, 39.96], [-4.06, 2.95, 39.96], [-8.01, 1.51, 39.14], [-10.08, 1.53, 39.14], [-5.95, 1.52, 39.14], [-11.02, 2.94, 38.3], [-5.0, 2.94, 38.3], [-2.0, 4.35, 37.47], [-11.96, 4.36, 37.46], [-4.06, 4.37, 37.47], [-8.01, 2.93, 36.64], [-10.08, 2.95, 36.64], [-5.95, 2.94, 36.65], [-11.02, 1.53, 35.81], [-5.0, 1.53, 35.81], [-2.0, 2.93, 34.97], [-11.96, 2.94, 34.97], [-4.06, 2.95, 34.97], [-8.01, 1.51, 34.15], [-10.08, 1.53, 34.15], [-5.95, 1.52, 34.15], [-11.02, 2.94, 33.31], [-5.0, 2.94, 33.31], [-2.0, 4.35, 32.48], [-11.96, 4.36, 32.47], [-4.06, 4.37, 32.48], [-8.01, 2.93, 31.65], [-10.08, 2.95, 31.65], [-5.95, 2.94, 31.66], [-11.02, 1.53, 30.82], [-5.0, 1.53, 30.82], [-2.0, 2.94, 30.01], [-11.95, 2.94, 29.98], [-4.07, 2.94, 29.99], [-8.01, 1.53, 29.14], [-10.07, 1.53, 29.17], [-5.95, 1.53, 29.17], [-11.0, 2.95, 28.34], [-5.01, 2.95, 28.34], [-2.0, 4.35, 27.54], [-11.93, 4.37, 27.48], [-4.09, 4.37, 27.48], [-8.01, 2.94, 26.57], [-10.06, 2.95, 26.69], [-5.96, 2.95, 26.69], [-11.02, 1.55, 25.9], [-5.0, 1.55, 25.9], [-2.0, 2.93, 25.06], [-11.95, 2.88, 25.13], [-4.07, 2.88, 25.13]], "largest_force_eV_per_A": 0.024}, "run_times": ["structure search with the learned potential PET-MAD and D3 (198 atoms): 363 s on 16 vCPUs (AMD EPYC).", "r²SCAN+rVV10 potentials and edges of a bulk crystal in our DFT code, 2 runs (2 to 8 atoms): 4 s each on 16 vCPUs (AMD EPYC).", "HSE06 band edges of a bulk crystal in our DFT code, 2 runs (2 to 8 atoms): 6 to 9 s each on 16 vCPUs (AMD EPYC).", "r²SCAN+rVV10 relaxation of a slab in our DFT code, 3 runs (54 to 198 atoms): 25 to 679 s each on 16 vCPUs (AMD EPYC).", "r²SCAN+rVV10 single point of a slab in our DFT code, 3 runs (54 to 198 atoms): 44 to 241 s each on 16 vCPUs (AMD EPYC, Intel Xeon)."]}